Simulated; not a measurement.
{"material": "Fddd TiSi₂(010) on P4/nmm ThOTe(001)", "family": "metals on semiconductors and insulators", "design": {"substrate": "ThOTe", "film": "TiSi2", "fit": 1}, "method": "One abrupt interface between two stoichiometric slabs in vacuum, at 0 K, with the film strained to the substrate. Indices are on the axes of each space group's standard setting. Each crystal was relaxed beforehand in r²SCAN+rVV10 in VASP. The learned potential PET-MAD ranked its faces and endings, and with D3 chose the arrangement, and but for magnetic metals and some other magnets set the film's thinning and inner displacements and each slab's far face, which DFT holds as they are. r²SCAN+rVV10 in our DFT code (PAW, 480 eV, dipole correction) relaxed up to 6 Å on each side of the interface, and the same atoms of each slab alone, for up to three pairs of endings. The values are those of the pair with the highest work of separation less the cost of its two cuts, which is the potential's less what the bare slabs gain in DFT. Band edges are those of the unstrained bulk crystals in HSE06, plus any spin–orbit shift from r²SCAN in VASP, lined up by the atoms' potentials in each slab's middle, and followed to the interface along any field there.", "check_against_measurements": {"summary": "The barriers were compared with published measurements on 249 pairs, whatever face was measured and with a pair's two barriers related by its measured gap, and were 0.45 eV off for electrons and 0.53 for holes (root mean square), with the largest misses on wide gaps. Their differences between two substrates under one metal beat predicting none, though for electrons only narrowly without the gaps of over 5 eV, but those between two metals on one substrate didn't: they were 0.44 eV off against 0.38, though 70% of those measured at 0.2 eV or more had the right sign. The works were compared with those of 62 pairs, mostly from liquid drops on ceramics or glass and then raised by 28% (the median by which the solid metals' calculated surface energies exceed their liquids' measured surface tensions), and were 0.76 J/m² too high on average, most of all on nitrides, SiC and diamond, and their differences were worse than predicting none (1.04 against 0.54 J/m²). The dipole is unchecked. Where two metals' barriers were calculated to differ by 0.65 eV or more, the measured difference was typically a third of that, so a ranking of metals is the calculation's, and may not hold in real contacts. The 25 electron barriers that were calculated at 0.6 eV or less, with 1.5 eV or more for holes, were 0.5 eV too low on average. About a fifth of the library was added after this comparison: most of its magnets, ordered alloys and semimetals, every crystal of over 24 atoms, and those with Pr, Nd or a noble gas. Eleven electron barriers with those metals, seven of them Cr's, were then 0.77 eV off, or 0.43 without Cr on BN, which was 2.2 eV too low. Three more were stopped unfinished.", "properties": {"electron barrier": {"bar": "missed, with an error in a change of substrate of 0.63 eV, against a bar of 0.40 and 1.31 for predicting no change", "least_change_taken_as_resolved": "0.65 eV"}, "hole barrier": {"bar": "missed, with an error in a change of substrate of 0.80 eV, against a bar of 0.40 and 1.71 for predicting no change", "least_change_taken_as_resolved": "0.8 eV"}}, "failed": {"a barrier's change between two metals on one substrate": "an error of 0.44 eV, against a bar of 0.40 and 0.38 for predicting no change", "work of separation": "an error in a change of 1.04 J/m², against a bar of 0.45 and 0.54 for predicting no change"}}, "known_limit": "Against measurements of liquid metals on crystals with a gap, this method's works of separation did worse than predicting no change. They are those of ideal, clean faces, and can be many times the measured ones, above all on diamond, SiC and nitrides.", "warnings": ["Nothing tests how far the two crystals would react in time, or whether this interface could be grown. Other faces, endings or oxygen contents can give very different values."], "caution": "Some of these results are doubtful; see the notes after them.", "substrate": {"formula": "ThOTe", "space_group": "P4/nmm", "lattice_lengths_A": [4.131, 4.131, 7.666], "face": "(001)", "cells_in_the_ending": 1, "outer_planes_before_relaxing": "Te, Th at 1.5 Å, O₂ at 2.8 Å", "on_the_relaxed_bare_face": "each element's outermost atom lies at a depth of 0.0 Å for Te, 1.6 Å for Th and 2.9 Å for O", "hse06_gap_eV": 0.54, "r2scan_rvv10_gap_without_spin_orbit_coupling_eV": 0.61, "spin_orbit_coupling_included": true, "bare_ionisation_energy_eV": 5.44, "bare_electron_affinity_eV": 4.9}, "film": {"formula": "TiSi2", "space_group": "Fddd", "lattice_lengths_A": [4.777, 8.226, 8.508], "face": "(010)", "cells_in_the_ending": 1, "outer_planes_before_relaxing": "Si, Ti at 0.7 Å, Si at 1.4 Å, Si at 2.1 Å", "on_the_relaxed_bare_face": "each element's outermost atom lies at a depth of 0.0 Å for Si and 0.5 Å for Ti", "note": "The lattice lengths are the unstrained crystal's, and the bare levels the strained film's.", "bare_work_function_eV": 4.51}, "fit": "5 cells of TiSi₂(010) on 6 of ThOTe(001), with [30-1] along [100], in 102.4 Å² and 198 atoms; the film is strained by +2.1% and −1.3% in the plane and +0.2% along its normal", "values": {"electron_barrier_eV": -0.21, "hole_barrier_eV": 0.76, "work_of_separation_J_per_m2": 0.53, "shortest_distance_across_A": 2.78, "interface_dipole_eV": -0.18}, "standard_errors": {"electron_barrier_eV": 0.21, "hole_barrier_eV": 0.21, "interface_dipole_eV": 0.21}, "definitions": {"electron_barrier_eV": "The substrate's conduction edge less the Fermi level.", "hole_barrier_eV": "The Fermi level less the substrate's valence edge.", "work_of_separation_J_per_m2": "The energy to part the interface into two relaxed slabs, with the film still strained.", "shortest_distance_across_A": "The shortest distance between an atom of the substrate and one of the film.", "interface_dipole_eV": "How far joining raises the film's levels against the substrate's, from where a common vacuum level puts them.", "standard_errors": "Rough allowances for tied endings, a field in a slab, charge in r²SCAN's bands or a semimetal's gap on the k-mesh. They aren't statistical, and leave out the method's own error."}, "search": ["the learned potential PET-MAD, with D3's dispersion, relaxed 32 placings, and has a work of separation of 0.99 J/m² for this one", "ThOTe ends, before relaxing and in one cell of its face, in Te, Th at 1.5 Å, O₂ at 2.8 Å", "TiSi₂ ends, before relaxing and in one cell of its face, in Si, Ti at 0.7 Å, Si at 1.4 Å, Si at 2.1 Å"], "other_endings": [], "bonding": "shortest distance across 2.78 Å (Si–Te, the film's atom first); contacts within 1.17 times their covalent radii and 0.7 Å of both atoms' shortest: Si–Te 5.9 per nm² at 2.78–2.86 Å, Ti–Te 9.8 per nm² at 3.00–3.32 Å, Si–Th 3.9 per nm² at 3.37–3.38 Å, Ti–Th 2.0 per nm² at 3.84–3.85 Å", "structure": {"cell_A": [[-8.261, 0.0, 0.0], [-4.131, -12.392, 0.0], [0.0, 0.0, 48.0]], "symbols": "Te Th O O Th Te Te Th O O Th Te Te Th O O Th Te Te Th O O Th Te Te Th O O Th Te Te Th O O Th Te Te Th O O Th Te Te Th O O Th Te Te Th O O Th Te Te Th O O Th Te Te Th O O Th Te Te Th O O Th Te Te Th O O Th Te Te Th O O Th Te Te Th O O Th Te Te Th O O Th Te Te Th O O Th Te Te Th O O Th Te Si Ti Si Si Ti Si Si Ti Si Si Ti Si Si Ti Si Si Ti Si Si Ti Si Si Ti Si Si Ti Si Si Ti Si Si Ti Si Si Ti Si Si Ti Si Si Ti Si Si Ti Si Si Ti Si Si Ti Si Si Ti Si Si Ti Si Si Ti Si Si Ti Si Si Ti Si Si Ti Si Si Ti Si Si Ti Si Si Ti Si Si Ti Si Si Ti Si Si Ti Si Si Ti Si", "substrate_atoms": 108, "positions_from_the_learned_potential_A": [[-6.2, -8.26, 7.19], [-8.27, -6.2, 8.74], [-8.26, -8.26, 9.98], [-6.2, -6.2, 9.98], [-6.2, -8.26, 11.25], [-8.26, -6.2, 12.71], [-6.2, -8.26, 14.84], [-8.26, -6.2, 16.33], [-8.26, -8.26, 17.61], [-6.2, -6.2, 17.61], [-6.2, -8.26, 18.89], [-8.26, -6.2, 20.38], [-6.2, -8.26, 22.51], [-8.26, -6.2, 23.9], [-8.28, -8.3, 25.21], [-6.19, -6.2, 25.15], [-6.19, -8.27, 26.41], [-8.12, -6.2, 27.81], [-6.2, -4.13, 7.19], [-8.27, -2.07, 8.74], [-8.26, -4.13, 9.98], [-6.2, -2.07, 9.98], [-6.2, -4.13, 11.25], [-8.26, -2.07, 12.71], [-6.2, -4.13, 14.84], [-8.26, -2.07, 16.33], [-8.26, -4.13, 17.61], [-6.2, -2.07, 17.61], [-6.2, -4.13, 18.89], [-8.26, -2.07, 20.38], [-6.2, -4.13, 22.51], [-8.27, -2.05, 23.91], [-8.28, -4.11, 25.2], [-6.21, -2.03, 25.26], [-6.2, -4.12, 26.4], [-8.28, -2.18, 28.09], [-10.33, -8.26, 7.19], [-4.13, -6.2, 8.74], [-4.13, -8.26, 9.98], [-2.07, -6.2, 9.98], [-10.33, -8.26, 11.25], [-4.13, -6.2, 12.71], [-10.33, -8.26, 14.84], [-4.13, -6.2, 16.33], [-4.13, -8.26, 17.61], [-10.33, -6.2, 17.61], [-10.33, -8.26, 18.89], [-4.13, -6.2, 20.38], [-10.33, -8.26, 22.51], [-4.14, -6.2, 23.9], [-4.11, -8.29, 25.22], [-10.33, -6.2, 25.26], [-10.33, -8.24, 26.43], [-4.26, -6.16, 27.83], [-2.07, -4.13, 7.19], [-4.13, -2.07, 8.74], [-4.13, -4.13, 9.98], [-2.07, -2.07, 9.98], [-2.07, -4.13, 11.25], [-4.13, -2.07, 12.71], [-2.07, -4.13, 14.84], [-4.13, -2.07, 16.33], [-4.13, -4.13, 17.61], [-2.07, -2.07, 17.61], [-2.07, -4.13, 18.89], [-4.13, -2.07, 20.38], [-2.07, -4.13, 22.51], [-4.14, -2.05, 23.92], [-4.12, -4.1, 25.2], [-2.06, -2.05, 25.29], [-2.07, -4.15, 26.38], [-4.15, -2.15, 28.04], [-6.2, -12.39, 7.19], [-8.27, -10.33, 8.74], [-4.13, -0.0, 9.98], [-6.2, -10.33, 9.98], [-6.2, -12.39, 11.25], [-8.26, -10.33, 12.71], [-2.07, 0.0, 14.84], [-8.26, -10.33, 16.33], [-4.13, 0.0, 17.61], [-6.2, -10.33, 17.61], [-2.07, 0.0, 18.89], [-8.26, -10.33, 20.38], [-2.07, 0.0, 22.51], [-8.27, -10.34, 23.93], [-8.26, -12.39, 25.3], [-6.19, -10.36, 25.28], [-2.07, -0.0, 26.49], [-8.26, -10.25, 28.08], [-10.33, -12.39, 7.19], [-4.13, -10.33, 8.74], [-8.26, -0.0, 9.98], [-10.33, -10.33, 9.98], [-10.33, -12.39, 11.25], [-4.13, -10.33, 12.71], [-6.2, 0.0, 14.84], [-4.13, -10.33, 16.33], [0.0, 0.0, 17.61], [-10.33, -10.33, 17.61], [-6.2, 0.0, 18.89], [-4.13, -10.33, 20.38], [-6.2, 0.0, 22.51], [-4.13, -10.34, 23.92], [-0.0, -0.0, 25.31], [-10.33, -10.34, 25.3], [-6.2, -0.0, 26.49], [-4.12, -10.24, 28.11], [-5.35, -11.29, 40.81], [-10.34, -11.26, 40.25], [-4.11, -9.91, 39.35], [-8.27, -0.08, 39.03], [-6.21, -11.22, 38.21], [-10.33, -11.22, 37.5], [-4.14, -9.99, 36.85], [-8.27, -0.07, 36.22], [-6.21, -11.22, 35.46], [-10.34, -11.22, 34.88], [-4.14, -9.98, 34.12], [-8.27, -0.07, 33.42], [-6.2, -11.21, 32.84], [-10.34, -11.24, 32.17], [-4.14, -0.07, 31.17], [-8.27, -0.06, 30.9], [-6.2, -11.07, 30.05], [-10.32, -11.49, 29.64], [-5.35, -1.38, 40.81], [-2.08, -1.34, 40.25], [-8.24, -12.38, 39.35], [-4.14, -2.56, 39.03], [-6.21, -1.3, 38.21], [-2.06, -1.31, 37.5], [-4.14, -0.07, 36.85], [-4.14, -2.55, 36.22], [-6.21, -1.31, 35.46], [-2.08, -1.31, 34.88], [-4.14, -0.07, 34.07], [-4.14, -2.55, 33.53], [-6.21, -1.32, 32.84], [-2.07, -1.29, 32.16], [-8.27, -2.54, 31.4], [-4.14, -2.56, 31.11], [-6.21, -1.45, 30.05], [-2.08, -1.04, 29.62], [-5.35, -6.34, 40.81], [-10.34, -6.3, 40.25], [-4.11, -4.95, 39.35], [-4.14, -7.51, 39.03], [-6.21, -6.26, 38.21], [-10.33, -6.26, 37.5], [-4.14, -5.03, 36.85], [-4.14, -7.5, 36.22], [-6.21, -6.26, 35.46], [-10.34, -6.26, 34.88], [-4.14, -5.03, 34.08], [-4.13, -7.5, 33.41], [-6.2, -6.26, 32.83], [-10.34, -6.26, 32.09], [-8.27, -7.49, 31.17], [-4.13, -7.54, 30.9], [-6.2, -6.25, 29.96], [-10.32, -6.39, 29.43], [-9.48, -3.86, 40.81], [-6.21, -3.82, 40.25], [-8.24, -2.47, 39.35], [-8.27, -5.04, 39.03], [-2.08, -3.78, 38.21], [-6.2, -3.79, 37.5], [-8.27, -2.55, 36.85], [-8.27, -5.03, 36.22], [-2.08, -3.78, 35.46], [-6.21, -3.79, 34.88], [-8.28, -2.55, 34.12], [-8.28, -5.03, 33.43], [-2.08, -3.79, 32.82], [-6.21, -3.8, 32.22], [-4.16, -5.03, 31.21], [-8.27, -4.98, 30.93], [-2.07, -3.69, 30.07], [-6.19, -3.89, 29.71], [-9.48, -8.81, 40.81], [-6.21, -8.78, 40.25], [-8.24, -7.43, 39.35], [-8.27, -9.99, 39.03], [-10.34, -8.74, 38.21], [-6.2, -8.74, 37.5], [-8.27, -7.51, 36.85], [-8.27, -9.98, 36.22], [-10.34, -8.74, 35.46], [-6.21, -8.74, 34.88], [-8.28, -7.5, 34.07], [-8.28, -9.98, 33.54], [-10.33, -8.74, 32.81], [-6.21, -8.72, 32.2], [-4.15, -9.99, 31.41], [-8.27, -9.97, 31.13], [-10.35, -8.9, 30.05], [-6.19, -8.61, 29.68]], "relaxed_positions_A": [[-6.2, -8.26, 7.19], [-8.27, -6.2, 8.74], [-8.26, -8.26, 9.98], [-6.2, -6.2, 9.98], [-6.2, -8.26, 11.25], [-8.26, -6.2, 12.71], [-6.2, -8.26, 14.84], [-8.26, -6.2, 16.33], [-8.26, -8.26, 17.61], [-6.2, -6.2, 17.61], [-6.2, -8.26, 18.89], [-8.26, -6.2, 20.38], [-6.2, -8.26, 22.51], [-8.24, -6.2, 23.95], [-8.27, -8.3, 25.24], [-6.2, -6.2, 25.19], [-6.2, -8.27, 26.52], [-8.16, -6.21, 27.89], [-6.2, -4.13, 7.19], [-8.27, -2.07, 8.74], [-8.26, -4.13, 9.98], [-6.2, -2.07, 9.98], [-6.2, -4.13, 11.25], [-8.26, -2.07, 12.71], [-6.2, -4.13, 14.84], [-8.26, -2.07, 16.33], [-8.26, -4.13, 17.61], [-6.2, -2.07, 17.61], [-6.2, -4.13, 18.89], [-8.26, -2.07, 20.38], [-6.2, -4.13, 22.51], [-8.26, -2.06, 23.97], [-8.26, -4.09, 25.24], [-6.2, -2.04, 25.33], [-6.2, -4.13, 26.52], [-8.31, -2.17, 28.2], [-10.33, -8.26, 7.19], [-4.13, -6.2, 8.74], [-4.13, -8.26, 9.98], [-2.07, -6.2, 9.98], [-10.33, -8.26, 11.25], [-4.13, -6.2, 12.71], [-10.33, -8.26, 14.84], [-4.13, -6.2, 16.33], [-4.13, -8.26, 17.61], [-10.33, -6.2, 17.61], [-10.33, -8.26, 18.89], [-4.13, -6.2, 20.38], [-10.33, -8.26, 22.51], [-4.15, -6.2, 23.95], [-4.13, -8.3, 25.24], [-10.33, -6.2, 25.25], [-10.33, -8.24, 26.49], [-4.23, -6.19, 27.89], [-2.07, -4.13, 7.19], [-4.13, -2.07, 8.74], [-4.13, -4.13, 9.98], [-2.07, -2.07, 9.98], [-2.07, -4.13, 11.25], [-4.13, -2.07, 12.71], [-2.07, -4.13, 14.84], [-4.13, -2.07, 16.33], [-4.13, -4.13, 17.61], [-2.07, -2.07, 17.61], [-2.07, -4.13, 18.89], [-4.13, -2.07, 20.38], [-2.07, -4.13, 22.51], [-4.13, -2.06, 23.97], [-4.13, -4.1, 25.23], [-2.05, -2.05, 25.3], [-2.06, -4.16, 26.48], [-4.09, -2.15, 28.12], [-6.2, -12.39, 7.19], [-8.27, -10.33, 8.74], [-4.13, -0.0, 9.98], [-6.2, -10.33, 9.98], [-6.2, -12.39, 11.25], [-8.26, -10.33, 12.71], [-2.07, 0.0, 14.84], [-8.26, -10.33, 16.33], [-4.13, 0.0, 17.61], [-6.2, -10.33, 17.61], [-2.07, 0.0, 18.89], [-8.26, -10.33, 20.38], [-2.07, 0.0, 22.51], [-8.26, -10.34, 23.97], [-8.26, -12.39, 25.32], [-6.19, -10.35, 25.33], [-2.06, -0.0, 26.57], [-8.3, -10.26, 28.13], [-10.33, -12.39, 7.19], [-4.13, -10.33, 8.74], [-8.26, -0.0, 9.98], [-10.33, -10.33, 9.98], [-10.33, -12.39, 11.25], [-4.13, -10.33, 12.71], [-6.2, 0.0, 14.84], [-4.13, -10.33, 16.33], [0.0, 0.0, 17.61], [-10.33, -10.33, 17.61], [-6.2, 0.0, 18.89], [-4.13, -10.33, 20.38], [-6.2, 0.0, 22.51], [-4.13, -10.33, 23.97], [0.0, -0.0, 25.34], [-10.34, -10.35, 25.31], [-6.2, -0.01, 26.57], [-4.09, -10.23, 28.2], [-5.34, -11.24, 41.08], [-10.34, -11.21, 40.51], [-4.1, -9.86, 39.61], [-8.26, -0.03, 39.3], [-6.21, -11.17, 38.47], [-10.32, -11.17, 37.77], [-4.14, -9.94, 37.12], [-8.27, -0.02, 36.48], [-6.2, -11.17, 35.72], [-10.33, -11.17, 35.14], [-4.14, -9.94, 34.35], [-8.27, -0.02, 33.64], [-6.2, -11.18, 33.04], [-10.33, -11.16, 32.37], [-4.13, -0.02, 31.3], [-8.27, -0.01, 31.07], [-6.19, -11.03, 30.21], [-10.3, -11.42, 29.8], [-5.34, -1.33, 41.08], [-2.08, -1.29, 40.51], [-8.23, -12.34, 39.61], [-4.13, -2.51, 39.3], [-6.21, -1.26, 38.47], [-2.06, -1.26, 37.77], [-4.14, -0.02, 37.12], [-4.14, -2.5, 36.48], [-6.2, -1.26, 35.72], [-2.07, -1.26, 35.14], [-4.13, -0.02, 34.3], [-4.13, -2.5, 33.75], [-6.2, -1.25, 33.04], [-2.08, -1.27, 32.37], [-8.24, -2.49, 31.63], [-4.17, -2.52, 31.3], [-6.21, -1.39, 30.21], [-2.1, -1.0, 29.8], [-5.34, -6.29, 41.08], [-10.34, -6.25, 40.51], [-4.1, -4.9, 39.61], [-4.13, -7.47, 39.3], [-6.21, -6.21, 38.47], [-10.32, -6.22, 37.77], [-4.14, -4.98, 37.12], [-4.14, -7.46, 36.48], [-6.2, -6.22, 35.72], [-10.33, -6.22, 35.14], [-4.13, -4.98, 34.3], [-4.13, -7.46, 33.66], [-6.2, -6.21, 33.01], [-10.33, -6.21, 32.32], [-8.25, -7.44, 31.37], [-4.14, -7.5, 31.09], [-6.2, -6.21, 30.16], [-10.33, -6.22, 29.64], [-9.47, -3.81, 41.08], [-6.21, -3.77, 40.51], [-8.23, -2.42, 39.61], [-8.26, -4.99, 39.3], [-2.07, -3.73, 38.47], [-6.19, -3.74, 37.77], [-8.27, -2.5, 37.12], [-8.27, -4.98, 36.48], [-2.07, -3.74, 35.72], [-6.2, -3.74, 35.14], [-8.27, -2.49, 34.35], [-8.27, -4.97, 33.67], [-2.07, -3.74, 33.05], [-6.2, -3.74, 32.47], [-4.16, -4.98, 31.39], [-8.25, -4.92, 31.09], [-2.06, -3.63, 30.29], [-6.16, -3.84, 29.89], [-9.47, -8.77, 41.08], [-6.21, -8.73, 40.51], [-8.23, -7.38, 39.61], [-8.26, -9.94, 39.3], [-10.34, -8.69, 38.47], [-6.19, -8.7, 37.77], [-8.27, -7.46, 37.12], [-8.27, -9.94, 36.48], [-10.33, -8.69, 35.72], [-6.2, -8.69, 35.14], [-8.26, -7.45, 34.3], [-8.28, -9.93, 33.76], [-10.34, -8.68, 33.04], [-6.21, -8.69, 32.46], [-4.16, -9.94, 31.63], [-8.23, -9.91, 31.3], [-10.34, -8.79, 30.29], [-6.22, -8.58, 29.88]], "largest_force_eV_per_A": 0.075}, "notes_on_the_results": {"warnings": ["The Fermi level has reached r²SCAN's own conduction band, whose carriers hold it back, so the barriers are less sure. The edges are read just behind the relaxed atoms.", "A negative barrier's size isn't reliable, since the edges were corrected after the charge had settled, and the k-mesh misses the band's extremum. It means that there is little or no barrier, and that the other is about the gap."]}, "run_times": ["structure search with the learned potential PET-MAD and D3 (198 atoms): 328 s on 16 vCPUs (AMD EPYC).", "r²SCAN+rVV10 potentials and edges of a bulk crystal in our DFT code (6 atoms): 5 s on 16 vCPUs (AMD EPYC).", "HSE06 band edges of a bulk crystal in our DFT code (6 atoms): 14 s on 16 vCPUs (AMD EPYC).", "r²SCAN+rVV10 relaxation of a slab in our DFT code, 3 runs (90 to 198 atoms): 250 to 1,750 s each on 16 vCPUs (AMD EPYC, Intel Xeon).", "r²SCAN+rVV10 single point of a slab in our DFT code (198 atoms): 355 s on 60 vCPUs (Intel Xeon).", "r²SCAN+rVV10 single point of a slab in our DFT code, 2 runs (90 to 108 atoms): 66 to 262 s each on 16 vCPUs (AMD EPYC)."]}